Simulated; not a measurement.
{"subject": "Diffusion of C along the Σ9 (114)[1-10] symmetric tilt boundary of Cu (fcc)", "series": ["Solutes and the host's own atoms diffusing along the Σ9 (114)[1-10] symmetric tilt boundary of Cu (fcc), in which the moving element changes", "Diffusion of C along grain boundaries of Cu (fcc), in which the boundary changes", "Diffusion of C along the Σ9 (114)[1-10] symmetric tilt boundary of metals, in which the host changes"], "method": "Plane-wave PAW r²SCAN, at a cutoff of 450 eV, with no spin–orbit coupling, zero-point energy, tunnelling or entropy. The periodic cell has 216 sites and one defect, 10.1 Å from its images. Its size is fixed, as are the atoms at its second boundary, 11.5 Å away. The perfect crystal's cell has 108 sites, and meshes that are about as dense. A learned potential proposed the defect's forms and the hops between them, some of several atoms at once, within about 4.5 Å of the boundary. An optimiser of ours then relaxed on r²SCAN's forces the forms that might be lowest, and the forms and saddles of the lowest routes, aiming at 0.03 eV/Å, on 4 k-points and with a Gaussian smearing of 0.25 eV. Those runs had no spin. Hops in which atoms pass from site to site in a ring round the cell were left out. Each relaxed hop was traced from end to end, in steps that move no atom by more than about 1 Å, so a short one may have no points but its ends and its top. No frequencies were calculated. Each energy is a single point on 24 k-points, with a search for lower electronic states, extrapolated from a smearing of 0.15 eV. There the program solves a few k-points and interpolates to the rest, and the search's trials take a coarser mesh. The other methods are such single points on r²SCAN's deciding structures, on 24 k-points, scaled to their own volume of Cu: PBEsol (390 eV, lengths × 0.9964) and RPBE (390 eV, lengths × 1.0269). Lengths, charges and moments are r²SCAN's. A route is a chain of hops that carries C on without end, at least partly along the named direction, and its migration barrier is its highest point over that defect's lowest form. Each activation energy counts from the lowest state in its own cell, so where the boundary binds the mover it can have a higher one than the crystal and still carry more. An activation energy adds the cost of forming that defect from the lowest state of C in the same cell, with the host's atoms taken from or given to the perfect crystal. C was made to travel only as an interstitial.", "known_errors": "In random cases without a gap, a second search, twice as hard and on another potential, changed the easiest direction's value by 0.03 eV on average (2% of the mean value), and by over 0.1 eV in 4 of 32, and the other direction's by 0.02 eV on average (1% of the mean value), and by over 0.1 eV in 3 of 32. In tests, mostly of metals' grain boundaries, a new search in a cell of about twice the area changed the easiest direction's value by 0.15 eV on average (8% of the mean value), and by over 0.1 eV in 7 of 12, and the other direction's by 0.13 eV on average (6% of the mean value), and by over 0.1 eV in 3 of 11. One ordered boundary or interface at 0 K isn't a real one, which is more disordered and has many routes.", "lab_check": "This sort missed its lab check, of activation energies in metals. Differences between guests in one metal were off by 0.41 eV, or 148% of their measured size. Differences between metals' self-diffusion were off by 0.50 eV, or 54% of their measured size. Most guests' measurements are of the triple product, which includes segregation, and were compared with the route's top over the guest in the perfect crystal. The median of three of our higher-energy boundaries stood for a polycrystal. Each was taken in its easiest direction, though a real polycrystal needs the harder ones too.", "clean_boundary": {"method": "r²SCAN", "crystal": "fcc", "sigma": 9, "disorientation_deg": 38.94, "energy_J_m2": 0.664, "excess_volume_A": 0.12, "work_of_separation_J_m2": 3.12, "roomiest_hole_radius_A": 1.9, "roomiest_hole_radius_in_the_bulk_A": 1.79, "repeat_in_coincidence_cells": 1, "found_by": "A search of 12,279 trials on interatomic potentials, ranked by the learned PET-MAD, varied the grains' slide, the boundary's number of atoms and its repeat, at the crystal's composition. r²SCAN relaxed the lowest candidates, and this is the lowest of those that ended soundly, or the simplest that ties with it."}, "in_the_perfect_crystal": [{"defect": "C on a site", "searched": {"PET-MAD": {"starts": 5, "forms": 1}, "r²SCAN": {"forms": 1}}, "forms": [{"form": "A", "C": {"neighbours_A": {"Cu": [1.89, 1.89, 1.89, 1.89, 2.04]}, "next_atom_beyond_those_A": 2.96, "Voronoi_volume_A3": 9.7, "from_the_nearest_Cu_site_A": 1.55, "Bader_charge_e": -0.89}, "over_the_lowest_form_eV": {"r²SCAN": 0.0}}], "lowest_form_over_the_lowest_state_of_C_here_eV": {"r²SCAN": 1.0, "PBEsol": 1.09, "RPBE": 0.93}}, {"defect": "C as an interstitial", "searched": {"PET-MAD": {"starts": 19, "forms": 1, "paths": 3}, "r²SCAN": {"forms": 1, "paths": 1}}, "forms": [{"form": "A", "C": {"neighbours_A": {"Cu": [1.9, 1.91, 1.91, 1.91, 1.91, 1.91]}, "next_atom_beyond_those_A": 3.13, "Voronoi_volume_A3": 6.9, "Bader_charge_e": -1.01}, "over_the_lowest_form_eV": {"r²SCAN": 0.0}}], "lowest_form_over_the_lowest_state_of_C_here_eV": {"r²SCAN": 0.0, "PBEsol": 0.0, "RPBE": 0.0}, "main_hops": [{"hop": 1, "between_forms": ["A", "A"], "atoms_that_move_A": [["C", 2.53]], "C_at_the_top": {"neighbours_A": {"Cu": [1.78, 1.78, 2.07, 2.07, 2.08, 2.08]}, "next_atom_beyond_those_A": 2.88, "Voronoi_volume_A3": 7.6, "Bader_charge_e": -0.94}, "top_over_its_two_ends_eV": {"r²SCAN": [1.16, 1.16]}, "top_over_the_lowest_form_eV": {"r²SCAN": 1.16}}], "lowest_route_in_any_direction": {"hops_in_a_repeat": 1, "repeat_A": 2.53, "highest_hop": 1, "migration_barrier_eV": {"r²SCAN": 1.16, "PBEsol": 1.2, "RPBE": 1.06}}}], "at_the_boundary": [{"defect": "C on a site", "searched": {"PET-MAD": {"starts": 27, "forms": 11}, "r²SCAN": {"forms": 1}}, "forms": [{"form": "A", "C": {"height_A": 1.72, "neighbours_A": {"Cu": [1.93, 1.97, 1.98, 2.04, 2.06, 2.21, 2.26]}, "next_atom_beyond_those_A": 2.7, "Voronoi_volume_A3": 8.9, "from_the_nearest_Cu_site_A": 1.7, "Bader_charge_e": -0.97}, "over_the_lowest_form_eV": {"r²SCAN": 0.0}}], "lowest_form_over_the_lowest_state_of_C_here_eV": {"r²SCAN": 0.75, "PBEsol": 0.84, "RPBE": 0.68}}, {"defect": "C as an interstitial", "searched": {"PET-MAD": {"starts": 87, "forms": 15, "paths": 149}, "r²SCAN": {"forms": 5, "paths": 3, "further_tops_looked_at": 7}}, "forms": [{"form": "A", "C": {"height_A": 1.89, "neighbours_A": {"Cu": [1.97, 1.97, 1.97, 1.98, 1.99, 1.99, 2.43, 2.5, 2.5]}, "next_atom_beyond_those_A": 3.46, "Voronoi_volume_A3": 7.2, "Bader_charge_e": -1.03}, "over_the_lowest_form_eV": {"r²SCAN": 0.0}}, {"form": "B", "C": {"height_A": 0.73, "neighbours_A": {"Cu": [1.92, 1.94, 1.94, 1.94, 1.95, 1.95]}, "next_atom_beyond_those_A": 3.1, "Voronoi_volume_A3": 7.4, "Bader_charge_e": -0.99}, "over_the_lowest_form_eV": {"r²SCAN": 0.06}}, {"form": "C", "C": {"height_A": 0.24, "neighbours_A": {"Cu": [1.89, 1.9, 1.93, 1.93, 1.93, 1.93]}, "next_atom_beyond_those_A": 3.07, "Voronoi_volume_A3": 7.2, "Bader_charge_e": -0.99}, "over_the_lowest_form_eV": {"r²SCAN": 0.3}}], "lowest_form_over_the_lowest_state_of_C_here_eV": {"r²SCAN": 0.0, "PBEsol": 0.0, "RPBE": 0.0}, "main_hops": [{"hop": 1, "between_forms": ["B", "B"], "atoms_that_move_A": [["C", 2.53]], "C_at_the_top": {"height_A": 0.73, "neighbours_A": {"Cu": [1.83, 1.83, 2.03, 2.03, 2.04, 2.04]}, "next_atom_beyond_those_A": 2.94, "Voronoi_volume_A3": 7.7, "Bader_charge_e": -0.98}, "top_over_its_two_ends_eV": {"r²SCAN": [0.71, 0.71]}, "top_over_the_lowest_form_eV": {"r²SCAN": 0.77}}, {"hop": 2, "between_forms": ["A", "C"], "atoms_that_move_A": [["C", 3.05]], "C_at_the_top": {"height_A": 1.15, "neighbours_A": {"Cu": [1.83, 1.84, 1.94, 1.98, 2.1]}, "next_atom_beyond_those_A": 2.38, "Voronoi_volume_A3": 8.0, "Bader_charge_e": -0.93}, "top_over_its_two_ends_eV": {"r²SCAN": [1.25, 0.95]}, "top_over_the_lowest_form_eV": {"r²SCAN": 1.25}}, {"hop": 3, "between_forms": ["A", "C"], "atoms_that_move_A": [["C", 3.78]], "C_at_the_top": {"height_A": 1.03, "neighbours_A": {"Cu": [1.81, 1.83, 1.94, 1.98]}, "next_atom_beyond_those_A": 2.33, "Voronoi_volume_A3": 8.2, "Bader_charge_e": -0.92}, "top_over_its_two_ends_eV": {"r²SCAN": [1.41, 1.11]}, "top_over_the_lowest_form_eV": {"r²SCAN": 1.41}}], "lowest_route_along_[1-10]": {"hops_in_a_repeat": 1, "repeat_A": {"[1-10]": 2.53, "[22-1]": 0.0}, "highest_hop": 1, "migration_barrier_eV": {"r²SCAN": 0.77, "PBEsol": 0.82, "RPBE": 0.65}}, "lowest_route_along_[22-1]": {"hops_in_a_repeat": 4, "repeat_A": {"[1-10]": 2.53, "[22-1]": 10.73}, "highest_hop": 3, "migration_barrier_eV": {"r²SCAN": 1.41, "PBEsol": 1.48, "RPBE": 1.23}}}], "result": {"in the perfect crystal": {"carried_in_r²SCAN_by": "C as an interstitial", "activation_energy_eV": {"r²SCAN": 1.16, "PBEsol": 1.2, "RPBE": 1.06}}, "along [1-10]": {"carried_in_r²SCAN_by": "C as an interstitial", "activation_energy_eV": {"r²SCAN": 0.77, "PBEsol": 0.82, "RPBE": 0.65}}, "along [22-1]": {"carried_in_r²SCAN_by": "C as an interstitial", "activation_energy_eV": {"r²SCAN": 1.41, "PBEsol": 1.48, "RPBE": 1.23}}, "segregation_energy_eV_negative_if_bound": {"r²SCAN": -0.54, "PBEsol": -0.57, "RPBE": -0.37}, "easiest_top_over_the_lowest_state_in_the_perfect_crystal_eV": {"r²SCAN": 0.23, "PBEsol": 0.25, "RPBE": 0.28}, "easiest_direction_less_the_perfect_crystal_eV": {"r²SCAN": -0.39, "PBEsol": -0.38, "RPBE": -0.41}, "agreement": "The methods agree on the sign. In r²SCAN, PBEsol and RPBE the activation energy is lower along the boundary. They span 0.03 eV, or 7% of the largest.", "with_the_segregation_energy_counted": {"about": "That difference plus the segregation energy is the change in the activation energy of the flux of C, while it's dilute and in equilibrium with the perfect crystal. A strongly bound one soon fills its sites, and then gains less.", "easiest_direction_less_the_perfect_crystal_eV": {"r²SCAN": -0.93, "PBEsol": -0.95, "RPBE": -0.78}, "agreement": "The methods agree on the sign. In r²SCAN, PBEsol and RPBE that flux has a lower activation energy along the boundary. They span 0.17 eV, or 18% of the largest."}, "log10_rates": {"about": "The common logarithm of (kT/h) exp(−E/kT), per second, with that activation energy as E. The prefactor is assumed, and entropies and correlation are left out, so it may be off by a few powers of ten.", "at_100_C": {"easiest direction": {"r²SCAN": 2.5, "PBEsol": 1.8, "RPBE": 4.1, "spread": 2.3}, "perfect crystal": {"r²SCAN": -2.8, "PBEsol": -3.3, "RPBE": -1.4, "spread": 1.9}}, "at_400_C": {"easiest direction": {"r²SCAN": 7.4, "PBEsol": 7.0, "RPBE": 8.3, "spread": 1.3}, "perfect crystal": {"r²SCAN": 4.5, "PBEsol": 4.2, "RPBE": 5.2, "spread": 1.0}}}}, "structures": {"of": "C as an interstitial, at the boundary, relaxed in r²SCAN", "cell_A": [[10.1135, 0.0, 0.0], [5.0567, 10.727, 0.0], [0.0, 0.0, 22.9923]], "boundary_at_z_A": 11.5, "symbols": "Cu Cu Cu Cu Cu Cu Cu Cu Cu Cu Cu Cu Cu Cu Cu Cu Cu Cu Cu Cu Cu Cu Cu Cu Cu Cu Cu Cu Cu Cu Cu Cu Cu Cu Cu Cu Cu Cu Cu Cu Cu Cu Cu Cu Cu Cu Cu Cu Cu Cu Cu Cu Cu Cu Cu Cu Cu Cu Cu Cu Cu Cu Cu Cu Cu Cu Cu Cu Cu Cu Cu Cu Cu Cu Cu Cu Cu Cu Cu Cu Cu Cu Cu Cu Cu Cu Cu Cu Cu Cu Cu Cu Cu Cu Cu Cu Cu Cu Cu Cu Cu Cu Cu Cu Cu Cu Cu Cu Cu Cu Cu Cu Cu Cu Cu Cu Cu Cu Cu Cu Cu Cu Cu Cu Cu Cu Cu Cu Cu Cu Cu Cu Cu Cu Cu Cu Cu Cu Cu Cu Cu Cu Cu Cu Cu Cu Cu Cu Cu Cu Cu Cu Cu Cu Cu Cu Cu Cu Cu Cu Cu Cu Cu Cu Cu Cu Cu Cu Cu Cu Cu Cu Cu Cu Cu Cu Cu Cu Cu Cu Cu Cu Cu Cu Cu Cu Cu Cu Cu Cu Cu Cu Cu Cu Cu Cu Cu Cu Cu Cu Cu Cu Cu Cu Cu Cu Cu Cu Cu Cu Cu Cu Cu Cu Cu Cu C", "lowest_form_A": [[0.63, 7.99, 0.04], [0.63, 4.64, 0.6], [0.63, 0.58, 1.02], [1.9, 6.6, 1.58], [0.63, 1.24, 21.41], [1.9, 5.94, 21.98], [1.9, 10.0, 22.39], [1.9, 2.62, 22.96], [3.16, 7.99, 0.04], [3.16, 4.64, 0.6], [3.16, 0.58, 1.02], [4.42, 6.6, 1.58], [3.16, 1.24, 21.41], [4.42, 5.94, 21.98], [4.42, 10.0, 22.39], [4.42, 2.62, 22.96], [5.69, 7.99, 0.04], [5.69, 4.64, 0.6], [5.69, 0.58, 1.02], [6.95, 6.6, 1.58], [5.69, 1.24, 21.41], [6.95, 5.94, 21.98], [6.95, 10.0, 22.39], [6.95, 2.62, 22.96], [8.22, 7.99, 0.04], [8.22, 4.64, 0.6], [8.22, 0.58, 1.02], [9.48, 6.6, 1.58], [8.22, 1.24, 21.41], [9.48, 5.94, 21.98], [9.48, 10.0, 22.39], [9.48, 2.62, 22.96], [1.9, 9.21, 2.01], [0.63, 2.74, 2.14], [0.63, 5.03, 3.02], [1.9, 0.83, 3.16], [0.63, 7.47, 3.57], [1.9, 3.26, 4.22], [0.63, 9.76, 4.3], [1.9, 5.74, 5.04], [0.63, 1.4, 5.24], [1.9, 8.04, 5.74], [0.64, 3.95, 6.23], [1.9, 10.36, 6.44], [0.64, 6.33, 7.18], [1.9, 2.1, 7.26], [0.64, 8.62, 7.91], [1.9, 4.52, 8.32], [0.64, 0.33, 8.46], [0.64, 2.61, 9.34], [1.9, 6.88, 9.48], [1.9, 9.5, 9.89], [0.64, 4.77, 10.46], [0.64, 0.71, 10.88], [0.64, 8.12, 11.45], [1.9, 2.73, 11.52], [1.89, 6.09, 12.08], [1.9, 10.16, 12.52], [0.64, 4.12, 13.07], [0.64, 1.54, 13.51], [1.88, 7.99, 13.64], [1.88, 5.7, 14.52], [0.64, 9.92, 14.66], [1.9, 3.28, 15.08], [0.64, 7.48, 15.74], [1.9, 0.98, 15.81], [0.64, 5.0, 16.56], [1.9, 9.34, 16.76], [0.63, 2.69, 17.25], [1.9, 6.78, 17.76], [0.63, 0.38, 17.95], [1.9, 4.4, 18.7], [0.63, 8.63, 18.78], [1.9, 2.11, 19.42], [0.63, 6.2, 19.84], [1.9, 10.4, 19.97], [1.9, 8.11, 20.85], [0.63, 3.85, 20.98], [4.42, 9.21, 2.01], [3.16, 2.75, 2.14], [3.16, 5.03, 3.02], [4.42, 0.83, 3.16], [3.16, 7.47, 3.58], [4.42, 3.26, 4.22], [3.16, 9.76, 4.3], [4.43, 5.73, 5.04], [3.16, 1.4, 5.24], [4.43, 8.04, 5.74], [3.16, 3.96, 6.24], [4.43, 10.35, 6.44], [3.16, 6.33, 7.18], [4.43, 2.1, 7.26], [3.17, 8.62, 7.91], [4.43, 4.52, 8.32], [3.16, 0.32, 8.46], [3.16, 2.61, 9.34], [4.43, 6.88, 9.48], [4.43, 9.48, 9.91], [3.15, 4.77, 10.45], [3.17, 0.72, 10.88], [3.14, 8.13, 11.45], [4.43, 2.75, 11.53], [4.37, 6.07, 12.04], [4.43, 10.18, 12.52], [3.14, 4.11, 13.08], [3.17, 1.53, 13.51], [4.36, 8.04, 13.66], [4.38, 5.68, 14.55], [3.15, 9.92, 14.66], [4.42, 3.26, 15.08], [3.14, 7.48, 15.75], [4.43, 0.98, 15.82], [3.15, 5.0, 16.55], [4.43, 9.33, 16.74], [3.16, 2.69, 17.26], [4.43, 6.78, 17.74], [3.16, 0.38, 17.95], [4.43, 4.4, 18.69], [3.16, 8.63, 18.77], [4.42, 2.11, 19.42], [3.16, 6.2, 19.84], [4.43, 10.4, 19.97], [4.43, 8.11, 20.84], [3.16, 3.85, 20.98], [6.95, 9.21, 2.01], [5.69, 2.74, 2.14], [5.69, 5.03, 3.02], [6.95, 0.83, 3.16], [5.69, 7.46, 3.57], [6.95, 3.26, 4.22], [5.69, 9.76, 4.3], [6.95, 5.73, 5.04], [5.69, 1.4, 5.24], [6.96, 8.04, 5.74], [5.69, 3.95, 6.24], [6.96, 10.35, 6.44], [5.69, 6.33, 7.19], [6.96, 2.1, 7.26], [5.69, 8.62, 7.92], [6.96, 4.52, 8.32], [5.69, 0.33, 8.46], [5.69, 2.61, 9.34], [6.96, 6.88, 9.48], [6.96, 9.48, 9.91], [5.7, 4.78, 10.45], [5.69, 0.72, 10.89], [5.69, 8.11, 11.47], [6.96, 2.75, 11.52], [7.03, 6.07, 12.04], [6.96, 10.18, 12.52], [5.69, 4.13, 13.08], [5.69, 1.54, 13.51], [7.02, 8.04, 13.66], [7.01, 5.68, 14.56], [5.69, 9.93, 14.66], [6.96, 3.26, 15.08], [5.69, 7.48, 15.73], [6.96, 0.98, 15.82], [5.69, 4.99, 16.55], [6.96, 9.33, 16.74], [5.69, 2.68, 17.26], [6.95, 6.77, 17.74], [5.69, 0.38, 17.96], [6.96, 4.4, 18.69], [5.69, 8.63, 18.76], [6.96, 2.11, 19.42], [5.69, 6.2, 19.83], [6.95, 10.4, 19.96], [6.95, 8.11, 20.84], [5.69, 3.85, 20.98], [9.48, 9.21, 2.01], [8.22, 2.74, 2.14], [8.22, 5.03, 3.02], [9.48, 0.83, 3.16], [8.22, 7.47, 3.57], [9.48, 3.26, 4.22], [8.22, 9.76, 4.3], [9.48, 5.74, 5.04], [8.22, 1.4, 5.24], [9.48, 8.05, 5.74], [8.22, 3.96, 6.24], [9.48, 10.36, 6.44], [8.22, 6.33, 7.18], [9.49, 2.1, 7.26], [8.22, 8.62, 7.91], [9.49, 4.52, 8.32], [8.23, 0.32, 8.46], [8.22, 2.61, 9.34], [9.49, 6.88, 9.48], [9.49, 9.5, 9.89], [8.25, 4.77, 10.46], [8.21, 0.72, 10.88], [8.25, 8.13, 11.45], [9.49, 2.73, 11.52], [9.51, 6.09, 12.08], [9.49, 10.16, 12.52], [8.25, 4.11, 13.08], [8.22, 1.53, 13.51], [9.51, 7.99, 13.65], [9.5, 5.7, 14.52], [8.24, 9.92, 14.66], [9.49, 3.28, 15.08], [8.25, 7.48, 15.75], [9.48, 0.98, 15.81], [8.23, 5.0, 16.55], [9.49, 9.34, 16.76], [8.22, 2.69, 17.26], [9.49, 6.78, 17.76], [8.22, 0.38, 17.95], [9.48, 4.4, 18.7], [8.22, 8.63, 18.77], [9.48, 2.11, 19.42], [8.22, 6.2, 19.84], [9.48, 10.4, 19.97], [9.48, 8.11, 20.85], [8.22, 3.85, 20.98], [5.7, 6.61, 13.38]], "top_of_the_easiest_route_A": [[0.63, 7.99, 0.04], [0.63, 4.64, 0.6], [0.63, 0.58, 1.02], [1.9, 6.6, 1.58], [0.63, 1.24, 21.41], [1.9, 5.94, 21.98], [1.9, 10.0, 22.39], [1.9, 2.62, 22.96], [3.16, 7.99, 0.04], [3.16, 4.64, 0.6], [3.16, 0.58, 1.02], [4.42, 6.6, 1.58], [3.16, 1.24, 21.41], [4.42, 5.94, 21.98], [4.42, 10.0, 22.39], [4.42, 2.62, 22.96], [5.69, 7.99, 0.04], [5.69, 4.64, 0.6], [5.69, 0.58, 1.02], [6.95, 6.6, 1.58], [5.69, 1.24, 21.41], [6.95, 5.94, 21.98], [6.95, 10.0, 22.39], [6.95, 2.62, 22.96], [8.22, 7.99, 0.04], [8.22, 4.64, 0.6], [8.22, 0.58, 1.02], [9.48, 6.6, 1.58], [8.22, 1.24, 21.41], [9.48, 5.94, 21.98], [9.48, 10.0, 22.39], [9.48, 2.62, 22.96], [1.9, 9.22, 2.01], [0.63, 2.75, 2.14], [0.62, 5.04, 3.01], [1.9, 0.85, 3.16], [0.63, 7.49, 3.55], [1.89, 3.28, 4.2], [0.63, 9.79, 4.29], [1.88, 5.76, 5.0], [0.64, 1.44, 5.24], [1.87, 8.09, 5.7], [0.64, 3.98, 6.22], [1.88, 10.41, 6.44], [0.63, 6.37, 7.15], [1.91, 2.13, 7.27], [0.62, 8.67, 7.91], [1.91, 4.56, 8.3], [0.64, 0.37, 8.48], [0.64, 2.65, 9.35], [1.88, 6.93, 9.37], [1.91, 9.49, 9.93], [0.65, 4.84, 10.43], [0.64, 0.76, 10.92], [0.64, 8.02, 11.43], [1.91, 2.82, 11.51], [1.86, 5.98, 12.19], [1.91, 10.06, 12.46], [0.63, 4.07, 13.15], [0.64, 1.49, 13.49], [1.91, 7.94, 13.64], [1.92, 5.65, 14.59], [0.64, 9.86, 14.63], [1.88, 3.22, 15.15], [0.64, 7.44, 15.72], [1.91, 0.92, 15.81], [0.63, 4.97, 16.58], [1.89, 9.3, 16.74], [0.63, 2.66, 17.28], [1.89, 6.76, 17.76], [0.63, 0.35, 17.95], [1.88, 4.38, 18.74], [0.63, 8.62, 18.77], [1.9, 2.08, 19.43], [0.63, 6.2, 19.84], [1.9, 10.38, 19.98], [1.9, 8.1, 20.85], [0.63, 3.84, 21.0], [4.42, 9.22, 2.01], [3.16, 2.75, 2.13], [3.16, 5.04, 3.01], [4.42, 0.85, 3.15], [3.16, 7.49, 3.56], [4.42, 3.28, 4.2], [3.16, 9.79, 4.3], [4.43, 5.75, 5.0], [3.17, 1.44, 5.24], [4.43, 8.08, 5.72], [3.16, 3.97, 6.21], [4.43, 10.41, 6.44], [3.13, 6.36, 7.06], [4.43, 2.13, 7.28], [3.12, 8.72, 7.82], [4.43, 4.56, 8.26], [3.16, 0.36, 8.5], [3.17, 2.68, 9.36], [4.43, 7.04, 9.01], [4.43, 9.52, 9.91], [3.19, 4.91, 10.47], [3.16, 0.77, 10.92], [3.18, 7.95, 11.42], [4.43, 2.8, 11.53], [4.43, 5.91, 12.5], [4.43, 10.08, 12.47], [3.15, 4.0, 13.22], [3.16, 1.46, 13.5], [4.43, 7.97, 13.7], [4.43, 5.61, 14.76], [3.16, 9.88, 14.63], [4.43, 3.18, 15.17], [3.15, 7.46, 15.75], [4.43, 0.9, 15.82], [3.14, 4.94, 16.65], [4.43, 9.31, 16.73], [3.16, 2.63, 17.29], [4.43, 6.75, 17.75], [3.16, 0.33, 17.96], [4.43, 4.37, 18.74], [3.16, 8.61, 18.76], [4.42, 2.08, 19.43], [3.16, 6.19, 19.84], [4.42, 10.39, 19.97], [4.42, 8.11, 20.85], [3.16, 3.84, 21.0], [6.95, 9.22, 2.01], [5.69, 2.75, 2.13], [5.69, 5.04, 3.01], [6.95, 0.85, 3.16], [5.69, 7.49, 3.56], [6.96, 3.28, 4.2], [5.69, 9.79, 4.3], [6.97, 5.76, 5.0], [5.68, 1.44, 5.24], [6.98, 8.09, 5.7], [5.7, 3.97, 6.21], [6.97, 10.41, 6.44], [5.73, 6.36, 7.06], [6.95, 2.13, 7.27], [5.74, 8.72, 7.82], [6.95, 4.56, 8.3], [5.7, 0.36, 8.5], [5.69, 2.68, 9.36], [6.99, 6.93, 9.38], [6.95, 9.5, 9.93], [5.67, 4.91, 10.47], [5.7, 0.77, 10.92], [5.68, 7.96, 11.42], [6.96, 2.82, 11.51], [7.0, 5.99, 12.19], [6.95, 10.06, 12.46], [5.71, 4.0, 13.22], [5.7, 1.46, 13.5], [6.96, 7.94, 13.64], [6.94, 5.65, 14.59], [5.7, 9.88, 14.63], [6.98, 3.22, 15.15], [5.71, 7.46, 15.75], [6.96, 0.92, 15.81], [5.72, 4.94, 16.65], [6.96, 9.3, 16.74], [5.7, 2.63, 17.29], [6.97, 6.76, 17.76], [5.69, 0.33, 17.96], [6.97, 4.37, 18.74], [5.69, 8.61, 18.76], [6.96, 2.08, 19.43], [5.69, 6.19, 19.84], [6.95, 10.38, 19.97], [6.95, 8.11, 20.85], [5.69, 3.84, 21.0], [9.48, 9.22, 2.0], [8.22, 2.75, 2.14], [8.22, 5.04, 3.01], [9.48, 0.85, 3.16], [8.22, 7.5, 3.55], [9.48, 3.28, 4.21], [8.22, 9.79, 4.29], [9.48, 5.77, 5.02], [8.22, 1.44, 5.24], [9.48, 8.09, 5.73], [8.22, 3.98, 6.23], [9.48, 10.4, 6.46], [8.23, 6.37, 7.15], [9.49, 2.14, 7.27], [8.24, 8.67, 7.91], [9.49, 4.56, 8.3], [8.22, 0.37, 8.48], [8.22, 2.65, 9.35], [9.49, 6.9, 9.44], [9.49, 9.51, 9.94], [8.22, 4.84, 10.44], [8.22, 0.76, 10.92], [8.22, 8.02, 11.43], [9.49, 2.79, 11.52], [9.49, 6.01, 12.13], [9.49, 10.1, 12.48], [8.23, 4.07, 13.15], [8.22, 1.49, 13.49], [9.49, 7.94, 13.62], [9.49, 5.66, 14.55], [8.22, 9.86, 14.63], [9.49, 3.23, 15.12], [8.23, 7.45, 15.72], [9.49, 0.94, 15.81], [8.23, 4.97, 16.58], [9.48, 9.29, 16.74], [8.22, 2.66, 17.28], [9.48, 6.77, 17.75], [8.22, 0.35, 17.95], [9.48, 4.39, 18.72], [8.22, 8.62, 18.77], [9.48, 2.09, 19.43], [8.22, 6.2, 19.84], [9.48, 10.38, 19.98], [9.48, 8.1, 20.85], [8.22, 3.84, 21.0], [4.43, 6.5, 10.76]]}, "run_times": ["search for forms and paths on the learned potential PET-MAD, 13 runs (108 to 217 atoms): 2 to 651 s each on 8 vCPUs (AMD EPYC, Intel Xeon).", "search for forms and paths on the learned potential PET-MAD (217 atoms): 2,672 s on 16 vCPUs (Intel Xeon).", "force constants on the learned potential PET-MAD, from which DFT's optimiser starts, 6 runs (216 to 217 atoms): 70 to 150 s each on 8 vCPUs (AMD EPYC, Intel Xeon).", "r²SCAN relaxations of forms, paths and saddles in the DFT code, 8 runs (216 to 217 atoms): 13 to 121 s each on one H100.", "r²SCAN single point, with a search for lower electronic states, in the DFT code, 10 runs (108 to 217 atoms): 36 to 71 s each on one H100.", "PBEsol stresses of the perfect crystal, for its lattice, in the DFT code (1 atoms): 4 s on 16 vCPUs (AMD EPYC).", "PBEsol single point, with a search for lower electronic states, in the DFT code, 4 runs (216 to 217 atoms): 34 to 45 s each on one H100.", "RPBE stresses of the perfect crystal, for its lattice, in the DFT code (1 atoms): 5 s on 16 vCPUs (AMD EPYC).", "RPBE single point, with a search for lower electronic states, in the DFT code, 4 runs (216 to 217 atoms): 36 to 43 s each on one H100.", "r²SCAN single point, with a search for lower electronic states, in the DFT code (216 atoms): 57 s on one H200.", "PBEsol single point, with a search for lower electronic states, in the DFT code (216 atoms): 668 s on 32 vCPUs (Intel Xeon).", "RPBE single point, with a search for lower electronic states, in the DFT code (216 atoms): 543 s on 32 vCPUs (AMD EPYC).", "r²SCAN relaxations of forms, paths and saddles in the DFT code, 3 runs (108 to 109 atoms): 204 to 756 s each on 8 vCPUs (AMD EPYC, Intel Xeon).", "PBEsol single point, with a search for lower electronic states, in the DFT code, 4 runs (108 to 109 atoms): 364 to 705 s each on 8 vCPUs (AMD EPYC, AMD EPYC 9755, Intel Xeon).", "RPBE single point, with a search for lower electronic states, in the DFT code, 4 runs (108 to 109 atoms): 389 to 786 s each on 8 vCPUs (AMD EPYC, AMD EPYC 9755).", "r²SCAN single point, with a search for lower electronic states, in the DFT code (108 atoms): 371 s on 16 vCPUs (AMD EPYC)."]}